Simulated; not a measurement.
{"reaction": "SiH3N(CH3)2 + O → SiH2N(CH3)2 + OH", "what": "Abstraction in the gas: O takes H from Si.", "about": "One reaction of two uncharged molecules in the gas. The first is a precursor for atomic layer or chemical vapour deposition, a fragment of one or the product of its earlier exchanges, and the other a co-reactant, etchant, by-product or radical that it may meet. Such reactions run where doses overlap, and are only analogues of those on a surface. The reaction was listed by rule, so the same pair may react faster in another way, and its molecules may never have been made. Each is taken as a monomer, though some, such as BH3 and many of Al's, dimerise. Formulas show which atoms are joined, and no multiple bonds.", "method": {"program": "PySCF 2.15.1, in Gaussian basis sets with density fitting. Elements beyond Kr have scalar-relativistic core potentials, and lighter ones no relativity.", "search": "The learned potential OrbMol-v2 searched each molecule's shapes, conformers and spins. It sought the path from random guesses with the bonds half made, and by drawing the free molecules together, and followed each saddle down on both sides. Isomers of one complex are taken to interconvert freely.", "structures": "The lowest few forms of each molecule and the lowest path's saddles were relaxed in ωB97X-D3(BJ), in def2-TZVP with def2-SVP on C and H. So were that path's intermediates, and the reactants' complex and the deepest one where the potential binds them by over 34 kJ/mol, in one whole spin. That functional also gave the harmonic vibrations (by finite differences), the dipoles, the Mayer bond orders and the Hirshfeld charges, whose free atoms are spherical, spin-restricted Hartree–Fock ones.", "energies": "Single points on those structures in def2-TZVPD, with no counterpoise correction. ωB97M-V is the main method, and each molecule has the spin that is lowest in it. Open shells are unrestricted, and so is a singlet saddle, pair's complex or molecule with a partly filled d shell, where ωB97X-D3(BJ) finds that lower. Those states were tested for stability only in that functional, from which the others start. The d⁰ molecules of Cr, Ru and Os were tested too, unless a doubt says otherwise, but are taken as open shells only where all four functionals prefer that by 8 kJ/mol or more, since exact exchange favours it. Other singlet molecules are restricted and untested. r²SCAN has no exact exchange, and usually puts barriers too low. Spin–orbit coupling is left out, but for the levels of free O, OH and halogen atoms, which are from separate first-order PBE0 runs in our DFT code.", "CCSD(T)": "On restricted Hartree–Fock orbitals with a frozen core, in def2-TZVPP, plus MP2's change on going to def2-QZVPP. It isn't extrapolated to a complete basis. Transition metals' outer s and p shells, and the d shells of Ga to Br and In to I, are correlated in these valence bases with no counterpoise correction, which overbinds their saddles and complexes (by up to 26 kJ/mol, or 39%, in a few tests in MP2).", "thermal_terms": "Ideal gases at 1 bar, of rigid rotors with unscaled harmonic vibrations, each in one conformer. The entropy of modes under about 100 cm⁻¹ is damped by Grimme's formula. All the methods share these terms."}, "known_errors": ["Against measurements on small molecules, ωB97M-V missed three of our five marks. Its reaction enthalpies are off by 7 kJ/mol on average (8%) in 27 cases with no transition metal, which passed, and by 20 (24%) in 14 with one, which missed. Its 16 rates of abstraction are off threefold on average, which passed. Its 12 other rates are off twentyfold, and their changes between like cases by 106%, which missed. The worst are its only two of transition metals: Ti(NMe2)4 with NH3 is ten million times too slow, for no known reason, and Fe(CO)4 with H2, which changes spin, 20,000 times too fast. Its 20 activation energies are off by 7 kJ/mol (42%), which missed. In that order CCSD(T), which lacks that Ti case, is off by 6%, 16%, elevenfold, eightfold and 21%. Four more cases have no calculated rate. Nearly all the rates are of silanes and germanes, and none is of Mo, W, Ru, Rh or Ir, nor of an exchange between centres, a silylation, an addition to an oxo or a transfer of O.", "In 47 random cases with a rate, most of them small, a separate search from other random starts gave one over ten times higher in 1 (2%), by 300,000 times, and over ten times lower in 2.", "DFT refines only the potential's lowest saddle for a stage, unless that fails. "], "molecules": {"SiH3N(CH3)2": {"spin": "singlet", "reacting_bonds": ["Si–H 1.49 Å, order 0.95"], "charges_e": ["Si +0.34"], "dipole_D": 1.06, "symmetry_number": 1}, "O": {"spin": "triplet", "dipole_D": 0.0, "symmetry_number": 1}, "SiH2N(CH3)2": {"spin": "doublet", "dipole_D": 1.64, "symmetry_number": 1}, "OH": {"spin": "doublet", "reacting_bonds": ["O–H 0.98 Å, order 0.99"], "charges_e": ["O -0.17"], "dipole_D": 1.75, "symmetry_number": 1}}, "reaction_enthalpy_at_298_K_kJ_mol": {"ωB97M-V": -55.0, "PW6B95-D3(BJ)": -61.8, "PBE0-D3(BJ)": -70.6, "r²SCAN-D4": -82.2, "CCSD(T)": -51.7, "range": "30.5 kJ/mol, 47% of their mean size", "signs": "agree"}, "of_which_zero_point_kJ_mol": -2.9, "reaction_entropy_at_298_K_J_mol_K": 22.9, "ωB97M-V_reaction_free_energy_at_1_bar_kJ_mol": {"100 °C": -63.6, "200 °C": -66.2, "300 °C": -68.8, "400 °C": -71.4}, "paths": [{"whole_spin": "triplet", "tries": 264, "path": "The lowest found, which DFT didn't confirm whole, so it has no rate. A lower one may exist.", "stages": [{"no_saddle_in_DFT": "The potential has one between the reactants' complex and the products' complex. DFT converged no saddle from it.", "electronic_energy_of_the_potentials_saddle_over_the_free_reactants_kJ_mol": {"ωB97M-V": -7.6, "PW6B95-D3(BJ)": -22.3, "PBE0-D3(BJ)": -28.6, "r²SCAN-D4": -47.8, "range": "40.2 kJ/mol, 151% of their mean size", "signs": "agree"}}], "lowest_complexes_found": [{"what": "the products' complex", "enthalpy_over_the_free_reactants_at_298_K_kJ_mol": {"ωB97M-V": -71.5, "PW6B95-D3(BJ)": -75.0, "PBE0-D3(BJ)": -88.5, "r²SCAN-D4": -100.3, "range": "28.8 kJ/mol, 34% of their mean size", "signs": "agree"}, "entropy_at_298_K_J_mol_K": -105.1, "parting": ["Si–H 2.88 Å, order 0.00"], "forming": ["O–H 0.99 Å, order 0.95"], "charge_on_the_first_reactants_atoms_e": 0.21, "spin_on_them": 1.03}]}], "run_times": ["search over shapes, conformers and spins, with the learned potential OrbMol-v2, 3 runs (2 to 13 atoms): 9 to 23 s each on 4 vCPUs (AMD EPYC, Intel Xeon).", "ωB97X-D3(BJ) relaxations and vibrations, and single points in four functionals, in PySCF, 4 runs (1 to 13 atoms): 5 to 444 s each on 4 vCPUs (AMD EPYC).", "search for a reaction's path, with the learned potential OrbMol-v2, 2 runs (14 atoms): 218 to 381 s each on 16 vCPUs (AMD EPYC, Intel Xeon).", "ωB97X-D3(BJ) saddle search and vibrations, and single points in four functionals, in PySCF (14 atoms): 1,340 s on 8 vCPUs (Intel Xeon).", "ωB97X-D3(BJ) relaxation of a complex, its vibrations, and single points in four functionals, in PySCF (14 atoms): 580 s on 8 vCPUs (Intel Xeon).", "ωB97X-D3(BJ) relaxation of a complex, in PySCF (14 atoms): 324 s on 8 vCPUs (AMD EPYC).", "CCSD(T) in a triple-zeta basis, and MP2 in that and a quadruple-zeta one, in PySCF, 2 runs (12 to 13 atoms): 349 to 1,318 s each on 8 vCPUs (AMD EPYC, Intel Xeon).", "CCSD(T) in a triple-zeta basis, and MP2 in that and a quadruple-zeta one, in PySCF, 2 runs (1 to 2 atoms): 5 s each on 4 vCPUs (AMD EPYC)."]}